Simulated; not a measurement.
{"series": "Ordered monolayers: R = dodecyl; diamond(111), with one H on each top C atom; 4.56 molecules per nm²", "what_changes": "the head", "about": "These values are gathered from the members' own records, and the series may have further members that aren't given here. A pair of members is compared in the methods that have both. The methods disagree on it if two put it in opposite orders, each by more than any stated margin, and it's otherwise too close to tell if one is within that margin. Signs are counted likewise. A percentage is null where the mean size is within the margin. Agreement between methods doesn't show that they're right.", "quantities": [{"quantity": "the energy of the equation, per molecule, in eV", "methods_and_checks": ["Plane-wave PAW DFT in VASP 6.6.1, at 0 K with no vibrations. rev-vdW-DF2 relaxed the structures, and r²SCAN+rVV10, optB88-vdW and BEEF-vdW are single points on those. These calculations missed our marks against measured monolayers, as their changes of work function are off by 69 to 87%, mostly too negative, and their energies are unchecked. A second, harder search of 55 random layers found a packing over 0.1 eV lower for 3 of them, by up to 0.3 eV (16%). It moved their changes of work function, which depend strongly on the packing, by about 0.14 eV (12%) on average, and by up to 1.6 eV."], "members": [{"member": "C–H* + R–CH=CH₂ → C–CH₂CH₂R*", "rev-vdW-DF2": -1.32, "r²SCAN+rVV10": -1.41, "optB88-vdW": -1.74, "BEEF-vdW": -0.69}, {"member": "C–H* + R–C≡CH → C–CH=CHR*", "rev-vdW-DF2": -2.2, "r²SCAN+rVV10": -2.28, "optB88-vdW": -2.59, "BEEF-vdW": -1.66}], "agreement": {"margin": 0.1, "all methods": {"on_each_member's_sign": {"agree": 2, "disagree": 0}, "on_each_pair's_order": {"agree": 1, "disagree": 0}}, "r²SCAN+rVV10 against rev-vdW-DF2": {"on_each_member's_sign": {"agree": 2, "disagree": 0}, "on_each_pair's_order": {"agree": 1, "disagree": 0}, "mean_difference": -0.085, "mean_absolute_difference_as_percent_of_the_mean_size": 4.8, "mean_absolute_difference_in_changes_between_members_as_percent_of_their_mean_size": 1.1}, "optB88-vdW against rev-vdW-DF2": {"on_each_member's_sign": {"agree": 2, "disagree": 0}, "on_each_pair's_order": {"agree": 1, "disagree": 0}, "mean_difference": -0.405, "mean_absolute_difference_as_percent_of_the_mean_size": 23.0, "mean_absolute_difference_in_changes_between_members_as_percent_of_their_mean_size": 3.4}, "BEEF-vdW against rev-vdW-DF2": {"on_each_member's_sign": {"agree": 2, "disagree": 0}, "on_each_pair's_order": {"agree": 1, "disagree": 0}, "mean_difference": 0.585, "mean_absolute_difference_as_percent_of_the_mean_size": 33.2, "mean_absolute_difference_in_changes_between_members_as_percent_of_their_mean_size": 10.2}}}, {"quantity": "the change of work function, in eV", "methods_and_checks": ["Plane-wave PAW DFT in VASP 6.6.1, at 0 K with no vibrations. rev-vdW-DF2 relaxed the structures, and r²SCAN+rVV10, optB88-vdW and BEEF-vdW are single points on those. These calculations missed our marks against measured monolayers, as their changes of work function are off by 69 to 87%, mostly too negative, and their energies are unchecked. A second, harder search of 55 random layers found a packing over 0.1 eV lower for 3 of them, by up to 0.3 eV (16%). It moved their changes of work function, which depend strongly on the packing, by about 0.14 eV (12%) on average, and by up to 1.6 eV."], "members": [{"member": "C–H* + R–CH=CH₂ → C–CH₂CH₂R*", "rev-vdW-DF2": -0.45, "r²SCAN+rVV10": -0.4, "optB88-vdW": -0.43, "BEEF-vdW": -0.43}, {"member": "C–H* + R–C≡CH → C–CH=CHR*", "rev-vdW-DF2": -0.44, "r²SCAN+rVV10": -0.39, "optB88-vdW": -0.41, "BEEF-vdW": -0.41}], "agreement": {"margin": 0.3, "all methods": {"on_each_member's_sign": {"agree": 2, "disagree": 0}, "on_each_pair's_order": {"agree": 0, "disagree": 0, "too_close_to_tell": 1}}, "r²SCAN+rVV10 against rev-vdW-DF2": {"on_each_member's_sign": {"agree": 2, "disagree": 0}, "on_each_pair's_order": {"agree": 0, "disagree": 0, "too_close_to_tell": 1}, "mean_difference": 0.05, "mean_absolute_difference_as_percent_of_the_mean_size": 11.2, "mean_absolute_difference_in_changes_between_members_as_percent_of_their_mean_size": null}, "optB88-vdW against rev-vdW-DF2": {"on_each_member's_sign": {"agree": 2, "disagree": 0}, "on_each_pair's_order": {"agree": 0, "disagree": 0, "too_close_to_tell": 1}, "mean_difference": 0.025, "mean_absolute_difference_as_percent_of_the_mean_size": 5.6, "mean_absolute_difference_in_changes_between_members_as_percent_of_their_mean_size": null}, "BEEF-vdW against rev-vdW-DF2": {"on_each_member's_sign": {"agree": 2, "disagree": 0}, "on_each_pair's_order": {"agree": 0, "disagree": 0, "too_close_to_tell": 1}, "mean_difference": 0.025, "mean_absolute_difference_as_percent_of_the_mean_size": 5.6, "mean_absolute_difference_in_changes_between_members_as_percent_of_their_mean_size": null}}}]}